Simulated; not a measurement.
{"series": "Ru clusters on Si(111), with one CH₃ on each top Si atom", "what_changes": "the number of atoms", "about": "These values are gathered from the members' own records, and the series may have further members that aren't given here. A pair of members is compared in the methods that have both. The methods disagree on it if two put it in opposite orders, each by more than any stated margin, and it's otherwise too close to tell if one is within that margin. Signs are counted likewise. A percentage is null where the mean size is within the margin. Agreement between methods doesn't show that they're right.", "quantities": [{"quantity": "binding of the last atom, against a lone adatom, in eV", "methods_and_checks": ["Slab DFT in our DFT code, on the lowest flat and heaped clusters that a search with learned potentials and DFT found. Each semilocal method relaxed those, and any hybrid's or VASP's values are single points. A positive binding is a gain. One that breaks or much stretches a bond of the slab counts as reacted, and is used only where no other was found, or where most clusters react. A cluster is heaped if an atom sits on top of others, or stands over 1.2 Å above one and clearly further from the slab, so an upright one counts. Any other is called flat, and can be tilted, puckered or even three-dimensional. Either may be a saddle. This method missed our own marks against measurements. In r²SCAN+rVV10, dimers' binding on metals had a median error of 47% (0.09 eV; always guessing the measured median gives 34%), too strong in 6 of 14, with the right sign in 10 of 11 changes over 0.1 eV. Lone atoms' binding, nearly all on metals, had a median error of 26% (0.53 eV; always guessing the measured median gives 15%), too strong in 21 of 26, with the right sign in 48 of 62 changes over 0.1 eV. Whether the flat cluster of six is the lower gave the observed wetting in 50 of 59 pairs, and wrongly said 'wets' in 9 and 'does not wet' in 0, while guessing that metals alone are wetted gets 50. No nitride, silica or passivated face was among these. The search can miss a form's lowest cluster, and the slab, its mesh or a sheet's cell can be too small. A search of twice the effort from another seed, on 25 random pairs whose surface mostly stays intact, ended over 0.1 eV lower for 8 of 129 structures and as much higher for 1 (by at most 1.2 eV, or 11% of that one's binding against free atoms). It found 6 forms that the first hadn't, and missed 3. With a denser mesh (and a metal one layer thicker) or a wider sheet, the binding per atom of 12 clusters of four against free atoms moved by at most 0.09 eV (2%). Heaped less flat moved by at most 0.11 eV (10% of its mean size), but for one case whose new search missed the lowest heap, by 2.0 eV."], "members": [{"member": "2 atoms", "note": "Its flat form's atoms differ in height by 1.2 Å, so that form isn't a level layer. The cluster that the energies use lies wholly beneath the slab's top layer, so they say nothing of how the metal binds to this surface or wets it. A cluster on top may be only metastable, and bindings can't be compared between metals here. Its own record lists doubts.", "r²SCAN+rVV10": 0.56, "PBEsol": 0.71, "rev-vdW-DF2": 0.75, "HSE06+D3(BJ)": 0.38}, {"member": "3 atoms", "note": "Its flat form's atoms differ in height by 1.3 Å, so that form isn't a level layer. The cluster that the energies use lies wholly beneath the slab's top layer, so they say nothing of how the metal binds to this surface or wets it. A cluster on top may be only metastable, and bindings can't be compared between metals here. Its own record lists doubts.", "r²SCAN+rVV10": 1.24, "PBEsol": 1.26, "rev-vdW-DF2": 1.33}, {"member": "4 atoms", "note": "Its flat form's atoms differ in height by 1.6 Å, so that form isn't a level layer. The cluster that the energies use lies wholly beneath the slab's top layer, so they say nothing of how the metal binds to this surface or wets it. A cluster on top may be only metastable, and bindings can't be compared between metals here. Its own record lists doubts.", "r²SCAN+rVV10": 1.87, "PBEsol": 1.82, "rev-vdW-DF2": 2.0}, {"member": "5 atoms", "note": "Its flat form's atoms differ in height by 1.8 Å, so that form isn't a level layer. The cluster that the energies use lies wholly beneath the slab's top layer, so they say nothing of how the metal binds to this surface or wets it. A cluster on top may be only metastable, and bindings can't be compared between metals here. Its own record lists doubts.", "r²SCAN+rVV10": 1.53, "PBEsol": 1.47, "rev-vdW-DF2": 1.65}, {"member": "6 atoms", "note": "Its flat form's atoms differ in height by 1.9 Å, so that form isn't a level layer. The cluster that the energies use lies wholly beneath the slab's top layer, so they say nothing of how the metal binds to this surface or wets it. A cluster on top may be only metastable, and bindings can't be compared between metals here. Its own record lists doubts.", "r²SCAN+rVV10": 2.13, "PBEsol": 1.95, "rev-vdW-DF2": 2.22}], "agreement": {"margin": 0.05, "all methods": {"on_each_member's_sign": {"agree": 5, "disagree": 0}, "on_each_pair's_order": {"agree": 10, "disagree": 0}}, "PBEsol against r²SCAN+rVV10": {"on_each_member's_sign": {"agree": 5, "disagree": 0}, "on_each_pair's_order": {"agree": 10, "disagree": 0}, "mean_difference": -0.024, "mean_absolute_difference_as_percent_of_the_mean_size": 6.3, "mean_absolute_difference_in_changes_between_members_as_percent_of_their_mean_size": 19.6}, "rev-vdW-DF2 against r²SCAN+rVV10": {"on_each_member's_sign": {"agree": 5, "disagree": 0}, "on_each_pair's_order": {"agree": 10, "disagree": 0}, "mean_difference": 0.124, "mean_absolute_difference_as_percent_of_the_mean_size": 8.5, "mean_absolute_difference_in_changes_between_members_as_percent_of_their_mean_size": 6.4}}}, {"quantity": "energy per atom over the bulk metal, in eV", "methods_and_checks": ["Slab DFT in our DFT code, on the lowest flat and heaped clusters that a search with learned potentials and DFT found. Each semilocal method relaxed those, and any hybrid's or VASP's values are single points. A positive binding is a gain. One that breaks or much stretches a bond of the slab counts as reacted, and is used only where no other was found, or where most clusters react. A cluster is heaped if an atom sits on top of others, or stands over 1.2 Å above one and clearly further from the slab, so an upright one counts. Any other is called flat, and can be tilted, puckered or even three-dimensional. Either may be a saddle. This method missed our own marks against measurements. In r²SCAN+rVV10, dimers' binding on metals had a median error of 47% (0.09 eV; always guessing the measured median gives 34%), too strong in 6 of 14, with the right sign in 10 of 11 changes over 0.1 eV. Lone atoms' binding, nearly all on metals, had a median error of 26% (0.53 eV; always guessing the measured median gives 15%), too strong in 21 of 26, with the right sign in 48 of 62 changes over 0.1 eV. Whether the flat cluster of six is the lower gave the observed wetting in 50 of 59 pairs, and wrongly said 'wets' in 9 and 'does not wet' in 0, while guessing that metals alone are wetted gets 50. No nitride, silica or passivated face was among these. The search can miss a form's lowest cluster, and the slab, its mesh or a sheet's cell can be too small. A search of twice the effort from another seed, on 25 random pairs whose surface mostly stays intact, ended over 0.1 eV lower for 8 of 129 structures and as much higher for 1 (by at most 1.2 eV, or 11% of that one's binding against free atoms). It found 6 forms that the first hadn't, and missed 3. With a denser mesh (and a metal one layer thicker) or a wider sheet, the binding per atom of 12 clusters of four against free atoms moved by at most 0.09 eV (2%). Heaped less flat moved by at most 0.11 eV (10% of its mean size), but for one case whose new search missed the lowest heap, by 2.0 eV."], "members": [{"member": "2 atoms", "note": "Its flat form's atoms differ in height by 1.2 Å, so that form isn't a level layer. The cluster that the energies use lies wholly beneath the slab's top layer, so they say nothing of how the metal binds to this surface or wets it. A cluster on top may be only metastable, and bindings can't be compared between metals here. Its own record lists doubts.", "r²SCAN+rVV10": 1.46, "PBEsol": 1.08, "rev-vdW-DF2": 1.58}, {"member": "3 atoms", "note": "Its flat form's atoms differ in height by 1.3 Å, so that form isn't a level layer. The cluster that the energies use lies wholly beneath the slab's top layer, so they say nothing of how the metal binds to this surface or wets it. A cluster on top may be only metastable, and bindings can't be compared between metals here. Its own record lists doubts.", "r²SCAN+rVV10": 1.14, "PBEsol": 0.77, "rev-vdW-DF2": 1.26}, {"member": "4 atoms", "note": "Its flat form's atoms differ in height by 1.6 Å, so that form isn't a level layer. The cluster that the energies use lies wholly beneath the slab's top layer, so they say nothing of how the metal binds to this surface or wets it. A cluster on top may be only metastable, and bindings can't be compared between metals here. Its own record lists doubts.", "r²SCAN+rVV10": 0.82, "PBEsol": 0.48, "rev-vdW-DF2": 0.94}, {"member": "5 atoms", "note": "Its flat form's atoms differ in height by 1.8 Å, so that form isn't a level layer. The cluster that the energies use lies wholly beneath the slab's top layer, so they say nothing of how the metal binds to this surface or wets it. A cluster on top may be only metastable, and bindings can't be compared between metals here. Its own record lists doubts.", "r²SCAN+rVV10": 0.7, "PBEsol": 0.38, "rev-vdW-DF2": 0.81}, {"member": "6 atoms", "note": "Its flat form's atoms differ in height by 1.9 Å, so that form isn't a level layer. The cluster that the energies use lies wholly beneath the slab's top layer, so they say nothing of how the metal binds to this surface or wets it. A cluster on top may be only metastable, and bindings can't be compared between metals here. Its own record lists doubts.", "r²SCAN+rVV10": 0.52, "PBEsol": 0.23, "rev-vdW-DF2": 0.63}], "agreement": {"margin": 0.04, "all methods": {"on_each_member's_sign": {"agree": 5, "disagree": 0}, "on_each_pair's_order": {"agree": 10, "disagree": 0}}, "PBEsol against r²SCAN+rVV10": {"on_each_member's_sign": {"agree": 5, "disagree": 0}, "on_each_pair's_order": {"agree": 10, "disagree": 0}, "mean_difference": -0.34, "mean_absolute_difference_as_percent_of_the_mean_size": 36.6, "mean_absolute_difference_in_changes_between_members_as_percent_of_their_mean_size": 9.9}, "rev-vdW-DF2 against r²SCAN+rVV10": {"on_each_member's_sign": {"agree": 5, "disagree": 0}, "on_each_pair's_order": {"agree": 10, "disagree": 0}, "mean_difference": 0.116, "mean_absolute_difference_as_percent_of_the_mean_size": 12.5, "mean_absolute_difference_in_changes_between_members_as_percent_of_their_mean_size": 1.3}}}]}